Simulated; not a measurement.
{"material": "amorphous Si₆₀Sr₄₀ oxynitride with 8% N", "family": "silicate, aluminate and oxynitride glasses", "design": {"Al": 0, "Mg": 0, "Sr": 40, "La": 0, "Y": 0, "Sc": 0, "Ta": 0, "Ti": 0, "nitrogen": 8}, "nominal_atomic_percent": {"Si": 23.64, "Sr": 15.76, "O": 55.76, "N": 4.85}, "method": "One small cell of this glass, which a learned potential quenched from the melt. r²SCAN in the DFT code relaxed the atoms without spin, in a cell whose volume the potential had set, and HSE06 was run on the result. A gap lies between a cell's highest filled and lowest empty levels at Γ, so tail and defect states count. The formation energy is from the elements' crystals and O₂ and N₂ molecules, with no correction. The quench is many orders of magnitude faster than any real melt's, and the glass has no hydrogen or pores, so a deposited film may be denser or lighter. This composition may crystallise, unmix or lose nitrogen when it is really melted.", "check_against_measurements": "None of these values has been checked against measurements.", "atoms_in_the_cell": {"N": 4, "O": 45, "Si": 19, "Sr": 13}, "shows_crystalline_order": false, "formation_energy_ev_per_atom": -2.94, "r2scan_gap_ev": 3.653, "hse06_gap_ev": 4.559, "relaxation": {"converged": true, "steps": 6, "energy_change_ev": -0.143, "largest_force_left_ev_per_angstrom": 0.072}, "structure_from_the_learned_potential": {"cubic_cell_side_angstrom": 10.665, "positions_angstrom": {"N": [[3.275, 0.529, 6.01], [9.844, 6.645, 0.876], [2.012, 6.811, 1.645], [0.137, 2.844, 9.823]], "O": [[5.694, 10.306, 2.009], [5.483, 5.698, 3.542], [1.318, 6.132, 4.807], [0.569, 8.971, 1.211], [1.822, 10.228, 8.01], [3.984, 5.561, 5.735], [8.921, 4.287, 2.195], [4.278, 1.254, 3.577], [10.624, 2.023, 1.739], [3.114, 4.858, 3.093], [8.432, 3.78, 7.703], [4.588, 9.213, 10.449], [1.921, 2.18, 4.373], [4.305, 3.039, 5.589], [9.118, 10.47, 4.396], [6.548, 8.09, 4.097], [1.024, 4.512, 7.859], [5.882, 2.281, 1.549], [9.694, 7.499, 4.106], [2.335, 2.158, 8.15], [7.573, 6.529, 2.218], [9.18, 9.797, 8.0], [1.454, 4.168, 1.264], [6.38, 4.442, 6.115], [6.598, 9.804, 8.89], [1.393, 8.643, 3.828], [4.634, 4.414, 8.092], [0.407, 8.14, 6.272], [8.591, 10.534, 10.525], [5.399, 7.683, 1.677], [8.272, 1.887, 5.835], [4.292, 0.42, 8.611], [7.864, 6.275, 7.473], [2.278, 1.713, 0.552], [8.006, 1.424, 8.51], [6.863, 10.273, 5.825], [6.948, 1.28, 3.691], [3.871, 5.042, 0.432], [7.792, 5.086, 10.626], [10.444, 2.092, 7.307], [4.544, 8.413, 7.916], [3.597, 7.385, 3.862], [0.983, 7.415, 9.698], [8.781, 4.795, 5.282], [3.31, 9.248, 2.13]], "Si": [[2.47, 7.973, 2.789], [5.649, 1.159, 2.659], [3.929, 5.807, 4.119], [8.616, 5.61, 1.294], [8.8, 2.241, 7.335], [2.928, 0.658, 7.645], [3.393, 1.812, 4.941], [4.792, 4.303, 6.511], [0.87, 2.979, 8.316], [7.793, 0.548, 4.945], [6.254, 7.044, 2.956], [8.085, 10.468, 8.981], [2.695, 5.222, 1.497], [0.647, 7.405, 0.642], [4.766, 9.145, 1.368], [0.958, 2.688, 0.626], [0.473, 7.49, 4.777], [7.899, 4.922, 6.601], [4.984, 9.597, 8.896]], "Sr": [[4.183, 2.729, 10.132], [0.453, 10.562, 6.007], [7.149, 3.827, 3.762], [8.358, 8.255, 6.059], [8.959, 8.862, 2.318], [0.295, 4.147, 3.776], [2.103, 6.773, 7.503], [8.475, 2.399, 0.494], [9.783, 5.612, 9.125], [0.343, 10.117, 9.77], [1.647, 0.468, 2.568], [4.783, 9.196, 5.509], [5.703, 6.104, 9.652]]}}, "structure_relaxed_by_dft": {"cubic_cell_side_angstrom": 10.665, "positions_angstrom": {"N": [[3.23, 0.547, 6.022], [9.851, 6.59, 0.87], [2.012, 6.783, 1.644], [0.167, 2.918, 9.846]], "O": [[5.64, 10.341, 1.987], [5.485, 5.751, 3.548], [1.37, 6.153, 4.832], [0.56, 8.915, 1.213], [1.833, 10.237, 8.032], [4.0, 5.581, 5.719], [8.901, 4.252, 2.182], [4.301, 1.253, 3.623], [10.645, 2.002, 1.724], [3.155, 4.841, 3.093], [8.423, 3.787, 7.672], [4.557, 9.245, 10.438], [1.926, 2.196, 4.328], [4.268, 3.049, 5.605], [9.098, 10.407, 4.442], [6.578, 8.155, 4.051], [0.988, 4.505, 7.788], [5.88, 2.309, 1.597], [9.72, 7.45, 4.11], [2.336, 2.178, 8.163], [7.573, 6.51, 2.224], [9.157, 9.79, 7.994], [1.456, 4.162, 1.309], [6.361, 4.43, 6.103], [6.603, 9.847, 8.935], [1.394, 8.659, 3.835], [4.596, 4.45, 8.076], [0.397, 8.131, 6.276], [8.632, 10.544, 10.522], [5.423, 7.711, 1.648], [8.31, 1.848, 5.844], [4.292, 0.448, 8.607], [7.817, 6.264, 7.468], [2.309, 1.74, 0.565], [8.022, 1.438, 8.528], [6.834, 10.295, 5.868], [6.971, 1.242, 3.695], [3.874, 5.005, 0.428], [7.767, 5.084, 10.624], [10.441, 2.086, 7.334], [4.597, 8.443, 7.906], [3.601, 7.405, 3.838], [0.987, 7.346, 9.701], [8.746, 4.825, 5.252], [3.287, 9.235, 2.105]], "Si": [[2.443, 7.966, 2.776], [5.652, 1.167, 2.684], [3.92, 5.828, 4.109], [8.604, 5.58, 1.293], [8.801, 2.246, 7.343], [2.917, 0.679, 7.664], [3.371, 1.822, 4.944], [4.778, 4.31, 6.5], [0.868, 2.992, 8.315], [7.791, 0.52, 4.975], [6.258, 7.081, 2.943], [8.105, 10.485, 8.994], [2.707, 5.194, 1.509], [0.652, 7.36, 0.639], [4.743, 9.158, 1.358], [0.981, 2.694, 0.637], [0.49, 7.491, 4.786], [7.88, 4.924, 6.582], [4.996, 9.637, 8.896]], "Sr": [[4.192, 2.722, 10.132], [0.453, 10.564, 6.053], [7.121, 3.838, 3.727], [8.37, 8.25, 6.051], [8.977, 8.801, 2.328], [0.269, 4.204, 3.807], [2.079, 6.678, 7.474], [8.535, 2.385, 0.466], [9.783, 5.583, 9.126], [0.341, 10.021, 9.764], [1.648, 0.489, 2.546], [4.783, 9.248, 5.494], [5.729, 6.095, 9.62]]}}, "run_times": ["a learned potential's quench at 7 K/ps in LAMMPS, 4 melts to a run, 4 runs (399 to 401 atoms): 2,078 to 3,689 s each on 4 vCPUs (AMD EPYC, Intel Xeon).", "a learned potential's quench of 6 small cells in LAMMPS (81 atoms): 128 s on 4 vCPUs (AMD EPYC).", "r²SCAN relaxation, 6 runs (79 to 81 atoms): 42 to 92 s each on 16 vCPUs (Intel Xeon).", "r²SCAN single point, 6 runs (79 to 81 atoms): 9 to 19 s each on 16 vCPUs (Intel Xeon).", "HSE06 single point, 6 runs (79 to 81 atoms): 11 to 42 s each on 16 vCPUs (AMD EPYC, Intel Xeon)."]}